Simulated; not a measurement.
{"formula": "LaPd2Sn2", "space_group": "I4/mmm", "property": "orbital make-up of the electronic states", "method": {"name": "r²SCAN, with Löwdin's projections of the states", "program": "our DFT code", "known_error": "In our tests on 61 crystals, our DFT code and VASP agreed within 0.05 eV on a centre and 1 point on a share nine times in ten, but another choice of orbitals often changes a share by 10 to 60% of itself, and typically moves a centre by 0.1 eV, or by 0.3 for an early metal's d and 0.7 for a metal's p."}, "notes": ["Our DFT code projects the states on free atoms' orbitals, made orthogonal by Löwdin's method, and our own script averages over energy, so counts and shares are approximate.", "A shell's centre is the mean energy of the middle 80% of its filled states, over all its element's atoms, and its marks are the means around their 10% and 90% points. Its count includes its share of the bonds, so a formally empty shell has one too.", "Energies are from the Fermi level, and states are counted down to −12 eV, or −17 for La 5d, Sn 5s and Sn 5p. A shell may have gaps between its marks, so its centre is a mean and needn't be a level. Weight in a distant band can pull a mark far out, and the centre too.", "Densities of states are of both spins, and are converged to about 5%, except beside narrow peaks and in dips. Those at the Fermi level are averaged over about 0.1 eV, so beside a steep edge they take in its tail.", "The rest of the states lies in shells that aren't named, such as most elements' outer s, or in no orbital, as between the atoms. Most metals' empty p shells aren't projected on, so their neighbours' counts and shares take in part of that weight.", "The d shell of La is wide enough to take in part of the neighbours' states, so its weight in the filled states and at the Fermi level can be too high.", "The f shell of La is empty in the free atom, so its count is mixed in from other states, and its weight in the filled states and at the Fermi level depends much on the projection.", "These states are calculated without spin–orbit coupling, which would split Sn 5p."], "caution": "The crystal's structure or ground state is in some doubt; see the notes after the results.", "values": {"filled_shells": {"La 5d": {"electrons_per_atom": 2.0, "centre_eV": -1.97, "lower_mark_eV": -6.4, "upper_mark_eV": -0.2}, "La 4f": {"electrons_per_atom": 0.1, "centre_eV": -1.74, "lower_mark_eV": -4.6, "upper_mark_eV": -0.2}, "Pd 4d": {"electrons_per_atom": 9.3, "centre_eV": -3.13, "lower_mark_eV": -4.3, "upper_mark_eV": -1.7}, "Sn 5s": {"electrons_per_atom": 1.3, "centre_eV": -7.76, "lower_mark_eV": -9.2, "upper_mark_eV": -2.9}, "Sn 5p": {"electrons_per_atom": 2.8, "centre_eV": -2.79, "lower_mark_eV": -5.3, "upper_mark_eV": -0.5}}, "states_at_the_fermi_level_per_eV_per_atom": 0.51, "mean_states_per_eV_per_atom_in_ranges_from_the_fermi_level": {"−1.5 to 0 eV": 0.68, "−0.3 to 0 eV": 0.66, "0 to 0.3 eV": 0.44, "0 to 1.5 eV": 0.39}, "shares_at_the_fermi_level_percent": {"La 5d": 34, "Sn 5p": 31, "Pd 4d": 21, "Sn 5s": 4, "La 4f": 3, "the rest": 6}, "states_at_the_fermi_level_per_eV_per_atom_of_its_element": {"La 5d": 0.87, "La 4f": 0.086, "Pd 4d": 0.27, "Sn 5s": 0.052, "Sn 5p": 0.39}}, "structure": {"cell": {"a": 4.656, "c": 10.664}, "sites": [["La", "2a", 0, 0, 0], ["Pd", "4d", 0, 0.5, 0.25], ["Sn", "4e", 0, 0, 0.3677]], "relaxed_in": "r²SCAN", "starting_structure": "a guess, made by putting other elements into another crystal's structure, and relaxing or resizing it with learned potentials"}, "ground_state": {"method": "r²SCAN", "program": "our DFT code", "energy_above_hull_meV_per_atom": 38, "magnetic_order": "none"}, "notes_on_the_results": {"notes": ["Within 1.5 eV of the Fermi level the density of states, per eV and atom and averaged over about 0.1 eV, is highest (0.95) at −1.05 eV. It stays above half of that from −1.33 to +0.08 eV. Within 1.5 eV of the Fermi level it is lowest (0.18) at the lower end of that range.", "The remaining notes are on the crystal's structure and ground state.", "The crystal lies 38 meV per atom above another structure of this formula, one built by analogy with a form of CePd₂Sn₂, in space group P4/nmm."]}, "run_times": {"this_property": ["Our DFT code, r²SCAN single point with density of states (5 atoms, 8×8×8 k-mesh, 15×15×15 k-mesh for the density of states): 44 s on 4 vCPUs (Intel Xeon)."]}}